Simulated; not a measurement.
{"reaction": "BBr3 + SiH3N(CH3)2 → BBr2N(CH3)2 + SiH3Br", "what": "Exchange of ligands in the gas: Br on B changes places with N(CH3)2 on the Si of SiH3N(CH3)2.", "about": "One reaction of two uncharged molecules in the gas. The first is a precursor for atomic layer or chemical vapour deposition, a fragment of one or the product of its earlier exchanges, and the other a co-reactant, etchant, by-product or radical that it may meet. Such reactions run where doses overlap, and are only analogues of those on a surface. The reaction was listed by rule, so the same pair may react faster in another way, and its molecules may never have been made. Each is taken as a monomer, though some, such as BH3 and many of Al's, dimerise. Formulas show which atoms are joined, and no multiple bonds.", "method": {"program": "PySCF 2.15.1, in Gaussian basis sets with density fitting. Elements beyond Kr have scalar-relativistic core potentials, and lighter ones no relativity.", "search": "The learned potential OrbMol-v2 searched each molecule's shapes, conformers and spins. It sought the path from random guesses with the bonds half made, and by drawing the free molecules together, and followed each saddle down on both sides. Isomers of one complex are taken to interconvert freely.", "structures": "The lowest few forms of each molecule and the lowest path's saddles were relaxed in ωB97X-D3(BJ), in def2-TZVP with def2-SVP on C and H. So were that path's intermediates, and the reactants' complex and the deepest one where the potential binds them by over 34 kJ/mol, in one whole spin. That functional also gave the harmonic vibrations (by finite differences), the dipoles, the Mayer bond orders and the Hirshfeld charges, whose free atoms are spherical, spin-restricted Hartree–Fock ones.", "energies": "Single points on those structures in def2-TZVPD, with no counterpoise correction. ωB97M-V is the main method, and each molecule has the spin that is lowest in it. Open shells are unrestricted, and so is a singlet saddle, pair's complex or molecule with a partly filled d shell, where ωB97X-D3(BJ) finds that lower. Those states were tested for stability only in that functional, from which the others start. The d⁰ molecules of Cr, Ru and Os were tested too, unless a doubt says otherwise, but are taken as open shells only where all four functionals prefer that by 8 kJ/mol or more, since exact exchange favours it. Other singlet molecules are restricted and untested. r²SCAN has no exact exchange, and usually puts barriers too low. Spin–orbit coupling is left out, but for the levels of free O, OH and halogen atoms, which are from separate first-order PBE0 runs in our DFT code.", "CCSD(T)": "On restricted Hartree–Fock orbitals with a frozen core, in def2-TZVPP, plus MP2's change on going to def2-QZVPP. It isn't extrapolated to a complete basis. Transition metals' outer s and p shells, and the d shells of Ga to Br and In to I, are correlated in these valence bases with no counterpoise correction, which overbinds their saddles and complexes (by up to 26 kJ/mol, or 39%, in a few tests in MP2).", "thermal_terms": "Ideal gases at 1 bar, of rigid rotors with unscaled harmonic vibrations, each in one conformer. The entropy of modes under about 100 cm⁻¹ is damped by Grimme's formula. All the methods share these terms.", "rates": "Transition-state theory from the free reactants over each saddle, with Eckart's tunnelling. That is in series with their meeting, as hard spheres 5 Å across, and with the products' parting, by detailed balance with such a meeting (or for a single product, with its falling apart at kT/h). They're forward rates, in the limit of high pressure, with any complex in a steady state. An error of 10 kJ/mol changes one eightfold at 300 °C. The shared entropies' error can be tenfold too, and isn't in the spread."}, "known_errors": ["Against measurements on small molecules, ωB97M-V missed three of our five marks. Its reaction enthalpies are off by 7 kJ/mol on average (8%) in 27 cases with no transition metal, which passed, and by 20 (24%) in 14 with one, which missed. Its 16 rates of abstraction are off threefold on average, which passed. Its 12 other rates are off twentyfold, and their changes between like cases by 106%, which missed. The worst are its only two of transition metals: Ti(NMe2)4 with NH3 is ten million times too slow, for no known reason, and Fe(CO)4 with H2, which changes spin, 20,000 times too fast. Its 20 activation energies are off by 7 kJ/mol (42%), which missed. In that order CCSD(T), which lacks that Ti case, is off by 6%, 16%, elevenfold, eightfold and 21%. Four more cases have no calculated rate. Nearly all the rates are of silanes and germanes, and none is of Mo, W, Ru, Rh or Ir, nor of an exchange between centres, a silylation, an addition to an oxo or a transfer of O.", "In 47 random cases with a rate, most of them small, a separate search from other random starts gave one over ten times higher in 1 (2%), by 300,000 times, and over ten times lower in 2.", "DFT refines only the potential's lowest saddle for a stage, unless that fails. "], "molecules": {"BBr3": {"spin": "singlet", "reacting_bonds": ["B–Br 1.89 Å, order 1.38"], "charges_e": ["B +0.09"], "dipole_D": 0.0, "symmetry_number": 6}, "SiH3N(CH3)2": {"spin": "singlet", "reacting_bonds": ["Si–N 1.72 Å, order 1.11"], "charges_e": ["Si +0.34"], "dipole_D": 1.06, "symmetry_number": 1}, "BBr2N(CH3)2": {"spin": "singlet", "reacting_bonds": ["B–N 1.39 Å, order 1.54"], "charges_e": ["B +0.12"], "dipole_D": 3.42, "symmetry_number": 2}, "SiH3Br": {"spin": "singlet", "reacting_bonds": ["Si–Br 2.21 Å, order 1.13"], "charges_e": ["Si +0.31"], "dipole_D": 1.37, "symmetry_number": 3}}, "reaction_enthalpy_at_298_K_kJ_mol": {"ωB97M-V": -119.8, "PW6B95-D3(BJ)": -119.3, "PBE0-D3(BJ)": -119.2, "r²SCAN-D4": -115.9, "CCSD(T)": -119.2, "range": "3.9 kJ/mol, 3% of their mean size", "signs": "agree"}, "of_which_zero_point_kJ_mol": 4.7, "reaction_entropy_at_298_K_J_mol_K": -11.9, "ωB97M-V_reaction_free_energy_at_1_bar_kJ_mol": {"100 °C": -115.3, "200 °C": -114.0, "300 °C": -112.6, "400 °C": -111.2}, "paths": [{"whole_spin": "singlet", "tries": 192, "path": "The lowest found. A lower one may exist.", "stages": [{"saddle_between": "the reactants' complex and the products' complex, by descents on the potential, whose saddle is like this one", "imaginary_mode_cm-1": "164i", "enthalpy_over_the_free_reactants_at_298_K_kJ_mol": {"ωB97M-V": -38.2, "PW6B95-D3(BJ)": -37.3, "PBE0-D3(BJ)": -41.6, "r²SCAN-D4": -30.7, "range": "10.9 kJ/mol, 29% of their mean size", "signs": "agree"}, "of_which_zero_point_kJ_mol": 9.9, "entropy_at_298_K_J_mol_K": -198.3, "parting": ["B–Br 2.28 Å, order 0.58", "Si–N 2.22 Å, order 0.42"], "forming": ["B–N 1.51 Å, order 1.01", "Si–Br 2.35 Å, order 0.85"], "charge_on_the_first_reactants_atoms_e": -0.08, "structure_Å": "Br 0.00 0.00 0.00; B 1.91 -0.40 0.09; Br 2.40 -2.05 -0.85; Br 2.89 1.32 -1.04; C 3.97 -0.61 1.49; H 3.93 -1.71 1.60; H 4.55 -0.37 0.60; H 4.46 -0.18 2.37; N 2.61 -0.05 1.38; C 1.87 -0.34 2.62; H 2.41 0.11 3.47; H 0.86 0.11 2.57; H 1.77 -1.42 2.79; Si 2.82 2.14 1.16; H 3.08 3.53 0.67; H 3.96 1.93 2.08; H 1.46 2.21 1.73"}], "lowest_complexes_found": [{"what": "the reactants' complex", "enthalpy_over_the_free_reactants_at_298_K_kJ_mol": {"ωB97M-V": -116.9, "PW6B95-D3(BJ)": -107.7, "PBE0-D3(BJ)": -112.7, "r²SCAN-D4": -99.7, "range": "17.2 kJ/mol, 16% of their mean size", "signs": "agree"}, "entropy_at_298_K_J_mol_K": -196.2, "parting": ["B–Br 2.01 Å, order 1.10", "Si–N 1.85 Å, order 0.79"], "forming": ["B–N 1.61 Å, order 0.84", "Si–Br 3.18 Å, order 0.09"], "charge_on_the_first_reactants_atoms_e": -0.33}]}], "rates": {"°C": [100, 200, 300, 400], "log10_rate_constant_cm3_per_molecule_and_s": {"ωB97M-V": [-11.4, -12.4, -13.0, -13.4], "PW6B95-D3(BJ)": [-11.6, -12.5, -13.1, -13.4], "PBE0-D3(BJ)": [-11.0, -12.0, -12.7, -13.1], "r²SCAN-D4": [-12.5, -13.2, -13.7, -14.0], "range": [1.5, 1.2, 1.0, 0.9]}, "ωB97M-V_log10_chance_per_collision": [-1.9, -2.9, -3.5, -4.0], "ωB97M-V_limited_at_300_°C_by": "a saddle", "ωB97M-V_tunnelling_factor_at_the_highest_saddle": [1.0, 1.0, 1.0, 1.0]}, "doubts": ["Some of these results are doubtful; see the notes after them."], "notes_on_the_results": {"doubts": ["Its highest saddle lies below the free reactants in electronic energy, where transition-state theory overstates the rate. No barrier was sought on the way into the complex before it."]}, "run_times": ["search over shapes, conformers and spins, with the learned potential OrbMol-v2, 4 runs (4 to 13 atoms): 14 to 25 s each on 4 vCPUs (AMD EPYC).", "ωB97X-D3(BJ) relaxations and vibrations, and single points in four functionals, in PySCF, 2 runs (4 to 12 atoms): 130 to 494 s each on 8 vCPUs (AMD EPYC, Intel Xeon).", "ωB97X-D3(BJ) relaxations and vibrations, and single points in four functionals, in PySCF, 2 runs (5 to 13 atoms): 60 to 245 s each on 4 vCPUs (AMD EPYC).", "search for a reaction's path, with the learned potential OrbMol-v2, 2 runs (17 atoms): 312 to 425 s each on 16 vCPUs (AMD EPYC, Intel Xeon).", "ωB97X-D3(BJ) saddle search and vibrations, and single points in four functionals, in PySCF (17 atoms): 2,324 s on 16 vCPUs (AMD EPYC).", "ωB97X-D3(BJ) relaxation of a complex, its vibrations, and single points in four functionals, in PySCF (17 atoms): 1,130 s on 16 vCPUs (AMD EPYC).", "CCSD(T) in a triple-zeta basis, and MP2 in that and a quadruple-zeta one, in PySCF, 2 runs (4 to 13 atoms): 186 to 349 s each on 8 vCPUs (AMD EPYC).", "CCSD(T) in a triple-zeta basis, and MP2 in that and a quadruple-zeta one, in PySCF (12 atoms): 1,347 s on 16 vCPUs (Intel Xeon).", "CCSD(T) in a triple-zeta basis, and MP2 in that and a quadruple-zeta one, in PySCF (5 atoms): 31 s on 4 vCPUs (AMD EPYC)."]}